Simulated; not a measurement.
{"formula": "Ca2YSbO6", "space_group": "Pc", "property": "Raman spectrum", "method": {"name": "harmonic modes at Γ, from force constants, Born charges and Raman tensors by perturbation theory in r²SCAN, with Placzek's formula for a powder's areas at 532 nm and 300 K, off resonance", "program": "The DFT code, with our own scripts for the modes, their symmetries and their areas", "known_error": "In our tests on 40 insulators, half of 110 measured Raman lines were met within 1.4%, and nine in ten within 7%; the line of largest area was the one that is measured strongest in 8 of 10 crystals (whose spectra we took from memory), and no efficiency was set against a measured one."}, "notes": ["Strongest means of largest area. Widths aren't calculated, and a narrow line may stand taller.", "Only a few kinds of bond are examined in naming a mode's motion, so it may also stretch others.", "Stability away from Γ wasn't calculated.", "The values leave out spin–orbit coupling.", "The remaining notes are on the crystal's structure and ground state.", "The gap in r²SCAN is typically 20 to 30% too narrow, by our tests."], "values": {"lines_allowed_by_symmetry": 57, "strongest_line_cm-1": 687, "strongest_line_percent_of_area": 36, "strongest_line_efficiency_1e-9_per_cm_per_sr": 97, "total_efficiency_1e-9_per_cm_per_sr": 270, "lines": [{"frequency_cm-1": 70, "symmetry": "A′", "area_percent_of_strongest": 5, "kinetic_energy_and_motion": "O 47%, Y 35%"}, {"frequency_cm-1": 85, "symmetry": "A″", "area_percent_of_strongest": 2, "kinetic_energy_and_motion": "O 37%, Sb 36%, Y 18%; shifts SbO₆ groups"}, {"frequency_cm-1": 102, "symmetry": "A′", "area_percent_of_strongest": 6, "kinetic_energy_and_motion": "O 40%, Ca 28%, Y 19%"}, {"frequency_cm-1": 118, "symmetry": "A″", "area_percent_of_strongest": 2, "kinetic_energy_and_motion": "Y 54%, O 39%"}, {"frequency_cm-1": 137, "symmetry": "A″", "area_percent_of_strongest": 1, "kinetic_energy_and_motion": "Ca 47%, O 31%, Y 19%"}, {"frequency_cm-1": 147, "symmetry": "A′", "area_percent_of_strongest": 1, "kinetic_energy_and_motion": "Y 37%, O 32%, Ca 30%"}, {"frequency_cm-1": 150, "symmetry": "A″", "area_percent_of_strongest": "<1", "kinetic_energy_and_motion": "Sb 37%, Ca 28%, O 18%"}, {"frequency_cm-1": 155, "symmetry": "A′", "area_percent_of_strongest": 1, "kinetic_energy_and_motion": "Sb 34%, O 25%, Ca 23%"}, {"frequency_cm-1": 168, "symmetry": "A′", "area_percent_of_strongest": "<1", "kinetic_energy_and_motion": "Ca 50%, Y 26%, O 16%"}, {"frequency_cm-1": 175, "symmetry": "A″", "area_percent_of_strongest": "<1", "kinetic_energy_and_motion": "Y 45%, Ca 32%, O 16%"}, {"frequency_cm-1": 178, "symmetry": "A″", "area_percent_of_strongest": 1, "kinetic_energy_and_motion": "Ca 60%, Sb 21%, O 16%"}, {"frequency_cm-1": 182, "symmetry": "A′", "area_percent_of_strongest": 2, "kinetic_energy_and_motion": "Ca 71%, O 20%"}, {"frequency_cm-1": 199, "symmetry": "A′", "area_percent_of_strongest": 2, "kinetic_energy_and_motion": "Y 46%, O 28%, Sb 15%"}, {"frequency_cm-1": 205, "symmetry": "A″", "area_percent_of_strongest": 5, "kinetic_energy_and_motion": "Y 46%, O 20%, Ca 18%"}, {"frequency_cm-1": 211, "symmetry": "A″", "area_percent_of_strongest": 7, "kinetic_energy_and_motion": "O 56%, Ca 31%"}, {"frequency_cm-1": 220, "symmetry": "A″", "area_percent_of_strongest": 1, "kinetic_energy_and_motion": "Ca 52%, Sb 19%, O 15%"}, {"frequency_cm-1": 228, "symmetry": "A″", "area_percent_of_strongest": 5, "kinetic_energy_and_motion": "Ca 70%, O 22%"}, {"frequency_cm-1": 235, "symmetry": "A″", "area_percent_of_strongest": 5, "kinetic_energy_and_motion": "O 61%"}, {"frequency_cm-1": 237, "symmetry": "A′", "area_percent_of_strongest": 2, "kinetic_energy_and_motion": "Ca 74%"}, {"frequency_cm-1": 256, "symmetry": "A′", "area_percent_of_strongest": 11, "kinetic_energy_and_motion": "O 47%, Ca 40%"}, {"frequency_cm-1": 264, "symmetry": "A′", "area_percent_of_strongest": 5, "kinetic_energy_and_motion": "O 54%, Ca 25%, Y 21%"}, {"frequency_cm-1": 272, "symmetry": "A″", "area_percent_of_strongest": 2, "kinetic_energy_and_motion": "O 76%, Ca 21%"}, {"frequency_cm-1": 275, "symmetry": "A′", "area_percent_of_strongest": 2, "kinetic_energy_and_motion": "Ca 63%, O 33%"}, {"frequency_cm-1": 287, "symmetry": "A′", "area_percent_of_strongest": "<1", "kinetic_energy_and_motion": "Ca 36%, O 35%, Sb 27%"}, {"frequency_cm-1": 289, "symmetry": "A″", "area_percent_of_strongest": "<1", "kinetic_energy_and_motion": "Ca 49%, O 40%"}, {"frequency_cm-1": 298, "symmetry": "A″", "area_percent_of_strongest": 3, "kinetic_energy_and_motion": "O 75%, Ca 16%; turns SbO₆ groups"}, {"frequency_cm-1": 303, "symmetry": "A′", "area_percent_of_strongest": 1, "kinetic_energy_and_motion": "O 58%, Ca 24%, Sb 15%"}, {"frequency_cm-1": 308, "symmetry": "A″", "area_percent_of_strongest": 2, "kinetic_energy_and_motion": "O 47%, Ca 43%"}, {"frequency_cm-1": 317, "symmetry": "A′", "area_percent_of_strongest": 1, "kinetic_energy_and_motion": "O 80%"}, {"frequency_cm-1": 331, "symmetry": "A″", "area_percent_of_strongest": 1, "kinetic_energy_and_motion": "O 53%, Ca 35%"}, {"frequency_cm-1": 332, "symmetry": "A′", "area_percent_of_strongest": 2, "kinetic_energy_and_motion": "O 63%, Sb 18%; bends SbO₆ groups"}, {"frequency_cm-1": 337, "symmetry": "A″", "area_percent_of_strongest": "<1", "kinetic_energy_and_motion": "O 61%, Sb 20%, Ca 18%; bends SbO₆ groups"}, {"frequency_cm-1": 372, "symmetry": "A′", "area_percent_of_strongest": 2, "kinetic_energy_and_motion": "O 43%, Ca 35%, Sb 15%"}, {"frequency_cm-1": 380, "symmetry": "A″", "area_percent_of_strongest": "<1", "kinetic_energy_and_motion": "O 71%, Sb 16%; bends SbO₆ groups"}, {"frequency_cm-1": 384, "symmetry": "A′", "area_percent_of_strongest": 2, "kinetic_energy_and_motion": "O 83%; bends SbO₆ groups"}, {"frequency_cm-1": 393, "symmetry": "A′", "area_percent_of_strongest": 2, "kinetic_energy_and_motion": "O 82%; bends SbO₆ groups"}, {"frequency_cm-1": 408, "symmetry": "A″", "area_percent_of_strongest": 5, "kinetic_energy_and_motion": "O 93%; bends SbO₆ groups"}, {"frequency_cm-1": 409, "symmetry": "A′", "area_percent_of_strongest": 5, "kinetic_energy_and_motion": "O 92%; bends SbO₆ groups"}, {"frequency_cm-1": 431, "symmetry": "A′", "area_percent_of_strongest": 17, "kinetic_energy_and_motion": "O 96%; bends SbO₆ groups"}, {"frequency_cm-1": 433, "symmetry": "A″", "area_percent_of_strongest": 5, "kinetic_energy_and_motion": "O 76%; bends SbO₆ groups"}, {"frequency_cm-1": 450, "symmetry": "A″", "area_percent_of_strongest": 14, "kinetic_energy_and_motion": "O 96%; bends SbO₆ groups"}, {"frequency_cm-1": 451, "symmetry": "A′", "area_percent_of_strongest": 17, "kinetic_energy_and_motion": "O 95%; bends SbO₆ groups"}, {"frequency_cm-1": 480, "symmetry": "A″", "area_percent_of_strongest": 3, "kinetic_energy_and_motion": "O 92%; bends SbO₆ groups"}, {"frequency_cm-1": 481, "symmetry": "A′", "area_percent_of_strongest": 6, "kinetic_energy_and_motion": "O 91%; bends SbO₆ groups"}, {"frequency_cm-1": 505, "symmetry": "A″", "area_percent_of_strongest": 2, "kinetic_energy_and_motion": "O 95%; bends SbO₆ groups"}, {"frequency_cm-1": 523, "symmetry": "A′", "area_percent_of_strongest": 5, "kinetic_energy_and_motion": "O 99%; stretches Sb–O antisymmetrically"}, {"frequency_cm-1": 549, "symmetry": "A′", "area_percent_of_strongest": 1, "kinetic_energy_and_motion": "O 99%; stretches Sb–O antisymmetrically"}, {"frequency_cm-1": 557, "symmetry": "A″", "area_percent_of_strongest": 1, "kinetic_energy_and_motion": "O 99%; stretches Sb–O antisymmetrically"}, {"frequency_cm-1": 576, "symmetry": "A′", "area_percent_of_strongest": "<1", "kinetic_energy_and_motion": "O 94%; stretches Sb–O antisymmetrically"}, {"frequency_cm-1": 579, "symmetry": "A″", "area_percent_of_strongest": "<1", "kinetic_energy_and_motion": "O 91%; stretches Sb–O antisymmetrically"}, {"frequency_cm-1": 588, "symmetry": "A″", "area_percent_of_strongest": "<1", "kinetic_energy_and_motion": "O 91%; stretches Sb–O antisymmetrically"}, {"frequency_cm-1": 589, "symmetry": "A′", "area_percent_of_strongest": "<1", "kinetic_energy_and_motion": "O 95%; stretches Sb–O antisymmetrically"}, {"frequency_cm-1": 617, "symmetry": "A″", "area_percent_of_strongest": "<1", "kinetic_energy_and_motion": "O 96%; stretches Sb–O antisymmetrically"}, {"frequency_cm-1": 637, "symmetry": "A′", "area_percent_of_strongest": "<1", "kinetic_energy_and_motion": "O 91%; stretches Sb–O antisymmetrically"}, {"frequency_cm-1": 640, "symmetry": "A″", "area_percent_of_strongest": "<1", "kinetic_energy_and_motion": "O 91%; stretches Sb–O antisymmetrically"}, {"frequency_cm-1": 687, "symmetry": "A′", "area_percent_of_strongest": 100, "kinetic_energy_and_motion": "O 100%; stretches Sb–O symmetrically"}, {"frequency_cm-1": 692, "symmetry": "A″", "area_percent_of_strongest": 1, "kinetic_energy_and_motion": "O 99%; stretches Sb–O symmetrically"}], "optical_modes_by_where_symmetry_allows_them": {"Raman and infrared": "28A′ + 29A″"}, "mean_electronic_permittivity": 3.68}, "structure": {"cell": {"a": 5.541, "b": 5.836, "c": 9.735, "beta": 124.14}, "sites": [["Ca", "2a", 0, 0.198, 0], ["Ca", "2a", 0.2304, 0.245, 0.7466], ["Y", "2a", 0.4531, 0.3133, 0.4886], ["Sb", "2a", 0.7325, 0.2456, 0.2478], ["O", "2a", 0.0873, 0.0751, 0.3083], ["O", "2a", 0.393, 0.4288, 0.1975], ["O", "2a", 0.5012, 0.046, 0.6716], ["O", "2a", 0.6217, 0.318, 0.0194], ["O", "2a", 0.8208, 0.1857, 0.4749], ["O", "2a", 0.9948, 0.4793, 0.8285]], "relaxed_in": "r²SCAN", "starting_structure": "a guess, made by putting other elements into another crystal's structure, and relaxing or resizing it with learned potentials"}, "ground_state": {"method": "r²SCAN", "program": "dft", "energy_above_hull_meV_per_atom": 13, "magnetic_order": "none"}, "notes_on_the_results": {"notes": ["In the vibration at 687 cm⁻¹, with the largest move of an atom taken as 0.1 Å, the first-order changes of length include +0.06 to +0.10 Å for Sb–O (1.97 to 2.01 Å long, and changing most at 1.97), −0.09 to 0.00 Å for Ca–O (2.24 to 2.41 Å long, and changing most at 2.27) and −0.05 to −0.01 Å for Y–O (2.24 to 2.43 Å long, and changing most at 2.27).", "For the three strongest lines, the sites with at least 15% of the kinetic energy are: O2 (25%), O1 (24%) and O6 (15%) in the A′ line at 687 cm⁻¹; O4 (42%) and O5 (16%) in the A′ line at 431 cm⁻¹; O5 (32%), O1 (27%) and O2 (17%) in the A′ line at 451 cm⁻¹. An element's sites are numbered in the structure's order.", "Polar modes are given at their transverse frequencies, with only the Raman area that is scattered within about 15 cm⁻¹ of those. Their longitudinal and oblique waves scatter at other frequencies, up to 715 cm⁻¹, and are left out of the lines, the total and the shares.", "The remaining notes are on the crystal's structure and ground state.", "The crystal lies 13 meV per atom above another structure of this formula, one from our own calculations in space group P2_1/c."]}, "run_times": {"this_property": ["r²SCAN DFPT Γ-point phonons, permittivity and Born charges with their ground state (20 atoms, 36 k-points, further k-points of its own for the field's response): 1.7 min on 16 vCPUs (Intel Xeon).", "r²SCAN DFPT Raman tensors and χ⁽²⁾ with their ground state (20 atoms, 18 k-points, 32-point k-mesh for the density and further k-points of its own for the field's response): 2.0 min on 16 vCPUs (Intel Xeon).", "Together these used 59 vCPU-minutes."]}}